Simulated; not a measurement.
{"formula": "LaPt3Sn", "space_group": "P4mm", "property": "plasma frequency and Fermi velocity", "method": {"name": "r²SCAN", "program": "The DFT code and BoltzTraP2 26.3.1", "known_error": "In our tests on 28 metals, its plasma frequencies missed the measured ones by 13% in the median and were mostly too high, most of all in the magnets Fe and FeSn, at 1.7 and 2.6 times the measured."}, "notes": ["BoltzTraP2 interpolated the bands from 189 irreducible k-points. The sums over the Fermi surface are at 300 K, without spin–orbit coupling. The plasma frequency is Drude's, unscreened. All electrons are taken to have one mean free path λ, which isn't calculated. Correlations that make electrons heavier are left out."], "structure": {"cell": {"a": 4.178, "c": 6.14}, "sites": [["La", "1a", 0, 0, 0], ["Pt", "1b", 0.5, 0.5, 0.0673], ["Pt", "2c", 0.5, 0, 0.3794], ["Sn", "1b", 0.5, 0.5, 0.6465]], "relaxed_in": "r²SCAN", "starting_structure": "a guess, made by putting other elements into another crystal's structure, and relaxing or resizing it with learned potentials"}, "values": {"plasma_frequency_eV": 4.09, "rms_fermi_velocity_1e5_m_per_s": 6.06, "resistivity_times_mean_free_path_1e-16_ohm_m2": 19.1, "lowest_plasma_frequency_eV": 3.98, "highest_plasma_frequency_eV": 4.31, "resistivity_times_mean_free_path_along_best_axis_1e-16_ohm_m2": 17.8, "resistivity_times_mean_free_path_along_worst_axis_1e-16_ohm_m2": 19.8}, "ground_state": {"method": "r²SCAN", "program": "dft", "energy_above_hull_meV_per_atom": 45, "magnetic_order": "none"}, "notes_on_the_results": {"notes": ["The plasma frequency is 3.98 eV in the ab plane and 4.31 along c, with a root mean square of 4.09. On their own k-mesh, these sums have 0.37 states per eV and atom at the Fermi level.", "The resistivity times λ is 19.8 × 10⁻¹⁶ Ω m² in the ab plane and 17.8 along c, with a harmonic mean of 19.1."]}, "run_times": {"this_property": ["r²SCAN single point with band energies, 3 runs (5 atoms, 392 k-points): from 20 s (bands at 75 k-points) to 33 s (bands at 320 k-points) on 4 vCPUs (Intel Xeon), summing to 75 s.", "BoltzTraP2, band interpolation and Boltzmann transport, 2 runs (5 atoms, 4 bands): 7 s (75 irreducible k-points) and 7 s (189 irreducible k-points) on 4 vCPUs (Intel Xeon).", "Together these used 5.9 vCPU-minutes."]}}